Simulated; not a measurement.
{"series": "Adsorption of ammonia and the methylamines on Ru(0001), with a full layer of H in fcc hollows", "what_changes": "the number of methyl groups", "about": "These values are gathered from the members' own records, and the series may have further members that aren't given here. A pair of members is compared in the methods that have both. The methods disagree on it if two put it in opposite orders, each by more than any stated margin, and it's otherwise too close to tell if one is within that margin. Signs are counted likewise. A percentage is null where the mean size is within the margin. Agreement between methods doesn't show that they're right.", "quantities": [{"quantity": "adsorption energy, in eV", "methods_and_checks": ["Plane-wave PAW DFT, with one adsorbate in a periodic slab's cell. A learned potential proposed the poses, r²SCAN+rVV10 relaxed the best, and the other functionals took its lowest structure, which they relaxed again on metals and left as it was elsewhere, so another form may be lower in them. Each value is for the lowest structure found in which the adsorbate stays whole, counted from the clean slab and the free adsorbate, and is negative for binding. A member that reacted in every start, or in effect in its lowest structure, is missing. Reactions weren't searched for and no barrier was calculated, so a member with no remark on a lower product may be only metastable too. Members can also differ in their cell, as each one's coverage shows, and unlike surfaces in their slab's thickness and in how fully they're ended."], "members": [{"member": "NH3", "note": "1.0 per nm²; N bonded to the surface's Ru at 2.35 Å; its class is unchecked against measurements", "r²SCAN+rVV10": -0.4, "rev-vdW-DF2": -0.33, "vdW-DF2": -0.21, "RPBE": -0.02}, {"member": "MeNH2", "note": "1.0 per nm²; N bonded to the surface's Ru at 2.39 Å; its class is unchecked against measurements", "r²SCAN+rVV10": -0.61, "rev-vdW-DF2": -0.53, "vdW-DF2": -0.38, "RPBE": -0.01}, {"member": "HNMe2", "note": "1.0 per nm²; N partly bonded to the surface's Ru at 2.61 Å; its class is unchecked against measurements", "r²SCAN+rVV10": -0.67, "rev-vdW-DF2": -0.58, "vdW-DF2": -0.47}, {"member": "NMe3", "note": "1.0 per nm²; no bond to the surface; its class is unchecked against measurements", "r²SCAN+rVV10": -0.7, "rev-vdW-DF2": -0.61, "vdW-DF2": -0.53}], "agreement": {"margin": 0.05, "all methods": {"on_each_member's_sign": {"agree": 2, "disagree": 0, "too_close_to_tell": 2}, "on_each_pair's_order": {"agree": 3, "disagree": 0, "too_close_to_tell": 3}}, "rev-vdW-DF2 against r²SCAN+rVV10": {"on_each_member's_sign": {"agree": 4, "disagree": 0}, "on_each_pair's_order": {"agree": 4, "disagree": 0, "too_close_to_tell": 2}, "mean_difference": 0.0825, "mean_absolute_difference_as_percent_of_the_mean_size": 13.9, "mean_absolute_difference_in_changes_between_members_as_percent_of_their_mean_size": 7.3}, "vdW-DF2 against r²SCAN+rVV10": {"on_each_member's_sign": {"agree": 4, "disagree": 0}, "on_each_pair's_order": {"agree": 5, "disagree": 0, "too_close_to_tell": 1}, "mean_difference": 0.198, "mean_absolute_difference_as_percent_of_the_mean_size": 33.2, "mean_absolute_difference_in_changes_between_members_as_percent_of_their_mean_size": 19.8}, "RPBE against r²SCAN+rVV10": {"on_each_member's_sign": {"agree": 0, "disagree": 0, "too_close_to_tell": 2}, "on_each_pair's_order": {"agree": 0, "disagree": 0, "too_close_to_tell": 1}, "mean_difference": 0.49, "mean_absolute_difference_as_percent_of_the_mean_size": 97.0, "mean_absolute_difference_in_changes_between_members_as_percent_of_their_mean_size": 104.8}}}]}